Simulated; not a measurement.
{"material": "Pbam PbZrO₃(001) on Fd-3m ZnGa₂O₄(100)", "family": "junctions of semiconductors and insulators", "design": {"substrate": "ZnGa2O4", "film": "PbZrO3", "fit": 1}, "method": "One abrupt interface between two stoichiometric slabs in vacuum, at 0 K, with the film strained to the substrate. Indices are on the axes of each space group's standard setting. Each crystal was relaxed beforehand in r²SCAN+rVV10 in VASP. The learned potential PET-MAD ranked its faces and endings, and with D3 chose the arrangement, and but for magnetic metals and some other magnets set the film's thinning and inner displacements and each slab's far face, which DFT holds as they are. r²SCAN+rVV10 in our DFT code (PAW, 480 eV, dipole correction) relaxed up to 6 Å on each side of the interface, and the same atoms of each slab alone, for up to three pairs of endings. The values are those of the pair with the highest work of separation less the cost of its two cuts, which is the potential's less what the bare slabs gain in DFT. Band edges are those of the unstrained bulk crystals in HSE06, plus any spin–orbit shift from r²SCAN in VASP, lined up by the atoms' potentials in each slab's middle, and followed to the interface along any field there.", "check_against_measurements": {"summary": "The valence offsets were compared with published measurements on 103 pairs, whatever face was measured, and the conduction offsets on 40, many of them derived from measured gaps. They were 0.91 and 0.93 eV off (root mean square). Half of the valence offsets were within 0.38 eV, but 19 missed by over 1 eV, and the worst by 3.9 eV. Sorted afterwards, those with a face that is said to be made neutral by a partly filled plane, or with a warning of a field, did no better than predicting no change, and those with a gap of over 6 eV were about 1.2 eV off. The work and the dipole are unchecked. About a fifth of the library was added after this comparison: most of its magnets, ordered alloys and semimetals, every crystal of over 24 atoms, and those with Pr, Nd or a noble gas.", "properties": {"valence offset": {"bar": "missed, with a mean error in a change of 0.92 eV, against a bar of 0.35 and 1.76 for predicting no change", "least_change_taken_as_resolved": "0.95 eV"}, "conduction offset": {"bar": "missed, with a mean error in a change of 0.70 eV, against a bar of 0.35 and 1.42 for predicting no change", "least_change_taken_as_resolved": "0.95 eV"}}}, "known_limit": "Our DFT code often warns that a k-mesh, which is shifted off Γ, lacks the crystal's symmetry. For 107 bulk crystals with that warning, the HSE06 gaps were within 0.1 eV of VASP's. Its effect on the slabs is untested.", "warnings": ["Only those faces of PbZrO₃ that have small cells were tried, so it may have one of lower energy.", "Nothing tests how far the two crystals would react in time, or whether this interface could be grown. Other faces, endings or oxygen contents can give very different values."], "caution": "Some of these results are doubtful; see the notes after them.", "substrate": {"formula": "ZnGa2O4", "space_group": "Fd-3m", "lattice_lengths_A": [8.322, 8.322, 8.322], "face": "(100)", "cells_in_the_ending": 1, "outer_planes_before_relaxing": "GaO₂, Zn at 1.1 Å, Ga₂O₄ at 2.2 Å (the cut goes through a plane of Ga₂O₄, and leaves it partly filled, with GaO₂)", "on_the_relaxed_bare_face": "each element's outermost atom lies at a depth of 0.0 Å for O, 0.5 Å for Ga and 1.2 Å for Zn", "hse06_gap_eV": 4.42, "r2scan_rvv10_gap_without_spin_orbit_coupling_eV": 3.2, "spin_orbit_coupling_included": true, "bare_ionisation_energy_eV": 9.52, "bare_electron_affinity_eV": 5.1}, "film": {"formula": "PbZrO3", "space_group": "Pbam", "lattice_lengths_A": [5.88, 11.804, 8.193], "face": "(001)", "cells_in_the_ending": 1, "outer_planes_before_relaxing": "O₄, Zr₄O₄ at 0.5 Å, Pb₄O₄ at 2.4 Å", "on_the_relaxed_bare_face": "each element's outermost atom lies at a depth of 0.0 Å for O, 0.4 Å for Zr and 2.2 Å for Pb", "note": "The lattice lengths are the unstrained crystal's, and the bare levels the strained film's.", "hse06_gap_eV": 3.53, "r2scan_rvv10_gap_without_spin_orbit_coupling_eV": 3.12, "spin_orbit_coupling_included": true, "bare_ionisation_energy_eV": 5.82, "bare_electron_affinity_eV": 2.28}, "fit": "1 cell of PbZrO₃(001) on 2 of ZnGa₂O₄(100), with [100] along [011], in 69.3 Å² and 246 atoms; the film is strained by +0.1% and −0.3% in the plane and +0.3% along its normal", "values": {"valence_offset_eV": 2.13, "conduction_offset_eV": 1.24, "work_of_separation_J_per_m2": 1.87, "shortest_distance_across_A": 1.88, "interface_dipole_eV": -1.57, "alignment": "staggered (type II), with the lower conduction edge in ZnGa₂O₄ and the higher valence edge in PbZrO₃"}, "standard_errors": {"work_of_separation_J_per_m2": 0.03, "valence_offset_eV": 0.41, "conduction_offset_eV": 0.41, "interface_dipole_eV": 0.64, "shortest_distance_across_A": 0.02}, "definitions": {"valence_offset_eV": "The film's valence edge less the substrate's.", "conduction_offset_eV": "The film's conduction edge less the substrate's.", "work_of_separation_J_per_m2": "The energy to part the interface into two relaxed slabs, with the film still strained.", "shortest_distance_across_A": "The shortest distance between an atom of the substrate and one of the film.", "interface_dipole_eV": "How far joining raises the film's levels against the substrate's, from where a common vacuum level puts them.", "standard_errors": "Rough allowances for tied endings, a field in a slab, charge in r²SCAN's bands or a semimetal's gap on the k-mesh. They aren't statistical, and leave out the method's own error."}, "search": ["the learned potential PET-MAD, with D3's dispersion, relaxed 48 placings of 6 pairs of endings, and has a work of separation of 1.93 J/m² for this one", "ZnGa₂O₄ ends, before relaxing and in one cell of its face, in GaO₂, Zn at 1.1 Å, Ga₂O₄ at 2.2 Å (the cut goes through a plane of Ga₂O₄, and leaves it partly filled, with GaO₂)", "PbZrO₃ ends, before relaxing and in one cell of its face, in O₄, Zr₄O₄ at 0.5 Å, Pb₄O₄ at 2.4 Å"], "other_endings": ["in the same DFT with ZnGa₂O₄ ending in another arrangement of the same planes, which ranks 0.08 J/m² behind: valence offset +2.94 eV, conduction offset +2.06 eV, dipole −0.30 eV and work of separation 1.81 J/m², with a bare ionisation energy of 9.06 eV for ZnGa₂O₄ and O–Ga nearest across (its joined cell's furthest atom, of O, moved 0.55 Å)", "in the same DFT with ZnGa₂O₄ ending in another arrangement of the same planes and PbZrO₃ ending in Zr₄O₄, O₄ at 0.5 Å, Pb₄O₄ at 2.3 Å, which ranks 0.08 J/m² behind: valence offset +2.90 eV, conduction offset +2.02 eV, dipole −0.38 eV and work of separation 1.82 J/m², with a bare ionisation energy of 9.06 eV for ZnGa₂O₄, a bare ionisation energy of 5.77 eV for PbZrO₃ and O–Ga nearest across (its joined cell's furthest atom, of O, moved 0.55 Å)", "another pair of endings ties with the first, in this ranking or in the potential's alone, so its values could have come first"], "bonding": "shortest distance across 1.88 Å (O–Ga, the film's atom first); contacts within 1.17 times their covalent radii and 0.7 Å of both atoms' shortest: O–Ga 5.8 per nm² at 1.88–2.12 Å, Zr–O 5.8 per nm² at 2.06–2.18 Å", "structure": {"cell_A": [[5.885, 0.0, 0.0], [0.0, 11.77, 0.0], [0.0, 0.0, 57.6]], "symbols": "O O Ga Zn O O Ga Ga O O Zn O O Ga Ga O O Zn O O Ga Ga O O Zn O O Ga Ga O O Zn O O Ga Ga O O Zn O O Ga Ga O O Zn O O Ga Ga O O Zn O O Ga Ga O O Zn Ga O O O O Ga Zn O O Ga Ga O O Zn O O Ga Ga O O Zn O O Ga Ga O O Zn O O Ga Ga O O Zn O O Ga Ga O O Zn O O Ga Ga O O Zn O O Ga Ga O O Zn O O Ga Ga O O Zn Ga O O Pb Pb Pb Pb O O O O O O O O Zr Zr Zr Zr O O O O Pb Pb Pb Pb O O O O O O O O Zr Zr Zr Zr O O O O Pb Pb Pb Pb O O O O O O O O Zr Zr Zr Zr O O O O Pb Pb Pb Pb O O O O O O O O Zr Zr Zr Zr O O O O Pb Pb Pb Pb O O O O O O O O Zr Zr Zr Zr O O O O Pb Pb Pb Pb O O O O O O O O Zr Zr Zr Zr O O O O", "substrate_atoms": 126, "positions_from_the_learned_potential_A": [[4.22, 3.88, 7.0], [1.43, 2.68, 6.98], [5.84, 3.44, 7.34], [2.92, 3.0, 8.04], [5.83, 1.24, 9.14], [0.06, 4.54, 9.09], [4.43, 11.72, 9.29], [1.42, 0.06, 9.34], [2.9, 4.62, 9.35], [2.95, 1.31, 9.26], [0.01, 2.87, 10.27], [1.61, 0.03, 11.28], [4.27, 11.76, 11.25], [2.96, 1.48, 11.3], [2.93, 4.42, 11.32], [4.28, 2.95, 11.39], [1.61, 2.94, 11.4], [5.87, 0.0, 12.38], [2.94, 4.28, 13.3], [2.94, 1.61, 13.3], [1.47, 2.94, 13.39], [4.41, 2.94, 13.39], [-0.0, 1.61, 13.49], [-0.0, 4.28, 13.49], [2.94, -0.0, 14.43], [4.55, 2.94, 15.38], [1.34, 2.94, 15.38], [-0.0, 4.41, 15.47], [-0.0, 1.47, 15.47], [1.34, -0.0, 15.57], [4.55, -0.0, 15.57], [2.94, 2.94, 16.51], [-0.0, 1.34, 17.46], [-0.0, 4.55, 17.46], [4.41, -0.0, 17.55], [1.47, -0.0, 17.55], [2.94, 4.55, 17.65], [2.94, 1.34, 17.65], [0.0, 2.94, 18.59], [1.61, -0.0, 19.54], [4.28, -0.0, 19.54], [2.94, 1.47, 19.63], [2.94, 4.41, 19.63], [4.28, 2.94, 19.73], [1.61, 2.94, 19.73], [5.88, 0.01, 20.62], [2.95, 4.28, 21.65], [2.94, 1.6, 21.65], [1.48, 2.96, 21.69], [4.41, 2.93, 21.69], [0.02, 1.61, 21.77], [5.87, 4.28, 21.74], [2.99, 11.77, 22.83], [4.6, 2.94, 23.75], [1.27, 2.98, 23.68], [5.84, 4.47, 23.65], [0.04, 1.44, 23.71], [1.32, 11.69, 24.05], [4.66, 0.05, 23.84], [2.95, 3.0, 24.82], [1.91, 5.77, 25.99], [3.26, 4.56, 25.93], [2.09, 1.72, 25.91], [4.22, 9.76, 7.0], [1.43, 8.56, 6.98], [5.84, 9.32, 7.34], [2.92, 8.88, 8.04], [5.83, 7.12, 9.14], [0.06, 10.43, 9.09], [4.43, 5.83, 9.29], [1.42, 5.94, 9.34], [2.9, 10.5, 9.35], [2.95, 7.19, 9.26], [0.01, 8.76, 10.27], [1.61, 5.91, 11.28], [4.27, 5.87, 11.25], [2.96, 7.37, 11.3], [2.93, 10.3, 11.32], [4.28, 8.83, 11.39], [1.61, 8.82, 11.4], [5.87, 5.89, 12.38], [2.94, 10.16, 13.3], [2.94, 7.49, 13.3], [1.47, 8.83, 13.39], [4.41, 8.83, 13.39], [-0.0, 7.49, 13.49], [-0.0, 10.16, 13.49], [2.94, 5.88, 14.43], [4.55, 8.83, 15.38], [1.34, 8.83, 15.38], [-0.0, 10.3, 15.47], [-0.0, 7.36, 15.47], [1.34, 5.88, 15.57], [4.55, 5.88, 15.57], [2.94, 8.83, 16.51], [-0.0, 7.22, 17.46], [-0.0, 10.43, 17.46], [4.41, 5.88, 17.55], [1.47, 5.88, 17.55], [2.94, 10.43, 17.65], [2.94, 7.22, 17.65], [0.0, 8.83, 18.59], [1.61, 5.88, 19.54], [4.28, 5.88, 19.54], [2.94, 7.36, 19.63], [2.94, 10.3, 19.63], [4.28, 8.83, 19.73], [1.61, 8.83, 19.73], [5.88, 5.9, 20.62], [2.95, 10.17, 21.65], [2.94, 7.49, 21.65], [1.48, 8.84, 21.69], [4.41, 8.81, 21.69], [0.02, 7.5, 21.77], [5.87, 10.16, 21.74], [2.99, 5.88, 22.83], [4.6, 8.83, 23.74], [1.27, 8.87, 23.68], [5.83, 10.36, 23.65], [0.04, 7.33, 23.7], [1.33, 5.81, 24.06], [4.66, 5.94, 23.84], [2.95, 8.89, 24.81], [1.88, 11.65, 25.99], [3.24, 10.44, 25.92], [2.11, 7.6, 25.93], [1.16, 10.4, 50.28], [5.14, 1.97, 50.62], [4.1, 8.03, 50.28], [2.2, 4.69, 50.62], [1.34, 2.64, 50.15], [4.71, 10.21, 50.31], [4.28, 4.01, 50.15], [1.77, 8.21, 50.31], [5.67, 0.71, 48.72], [2.72, 5.95, 48.72], [5.7, 6.46, 48.48], [2.75, 0.19, 48.48], [4.52, 4.77, 48.21], [1.46, 7.63, 48.34], [4.4, 10.79, 48.34], [1.58, 1.88, 48.21], [0.04, 3.39, 47.7], [0.48, 9.55, 48.21], [3.42, 8.88, 48.21], [2.98, 3.26, 47.7], [1.31, 10.61, 46.21], [4.71, 1.92, 46.21], [4.26, 7.82, 46.21], [1.77, 4.74, 46.22], [1.24, 1.4, 46.2], [4.77, 10.91, 46.28], [4.18, 5.25, 46.2], [1.83, 7.51, 46.28], [0.25, 9.34, 44.43], [5.78, 3.2, 44.43], [2.84, 3.45, 44.43], [3.19, 9.08, 44.43], [1.49, 7.73, 44.17], [4.53, 4.8, 44.17], [1.59, 1.85, 44.17], [4.43, 10.69, 44.17], [0.07, 6.27, 43.99], [3.0, 0.38, 43.99], [0.06, 0.39, 43.79], [3.01, 6.27, 43.78], [1.26, 10.72, 42.12], [4.77, 1.83, 42.12], [4.2, 7.71, 42.12], [1.82, 4.83, 42.12], [1.39, 2.22, 42.12], [4.63, 10.32, 42.12], [4.33, 4.43, 42.12], [1.69, 8.11, 42.12], [0.06, 0.39, 40.45], [3.01, 6.27, 40.45], [0.07, 6.27, 40.25], [3.01, 0.38, 40.24], [4.53, 4.8, 40.07], [1.49, 7.73, 40.07], [4.43, 10.69, 40.07], [1.59, 1.85, 40.07], [5.78, 3.19, 39.81], [0.25, 9.34, 39.8], [3.19, 9.08, 39.81], [2.83, 3.46, 39.81], [1.3, 10.63, 38.01], [4.73, 1.91, 38.01], [4.24, 7.8, 38.01], [1.79, 4.74, 38.01], [1.25, 1.51, 38.01], [4.77, 11.03, 38.01], [4.19, 5.14, 38.01], [1.83, 7.39, 38.01], [0.25, 9.34, 36.22], [5.78, 3.2, 36.21], [2.84, 3.45, 36.22], [3.19, 9.08, 36.22], [1.49, 7.73, 35.95], [4.53, 4.8, 35.95], [1.59, 1.85, 35.95], [4.43, 10.69, 35.95], [0.07, 6.27, 35.78], [3.0, 0.38, 35.77], [0.06, 0.39, 35.57], [3.01, 6.27, 35.57], [1.26, 10.72, 33.9], [4.77, 1.83, 33.9], [4.2, 7.71, 33.9], [1.82, 4.83, 33.9], [1.39, 2.22, 33.9], [4.63, 10.32, 33.9], [4.33, 4.43, 33.9], [1.69, 8.11, 33.9], [0.06, 0.39, 32.24], [3.01, 6.27, 32.24], [0.09, 6.25, 32.21], [2.96, 0.35, 31.89], [4.55, 4.82, 31.84], [1.48, 7.77, 31.87], [4.47, 10.66, 31.81], [1.57, 1.91, 31.86], [5.77, 3.18, 31.72], [0.21, 9.33, 31.72], [3.14, 9.1, 31.56], [2.88, 3.45, 31.57], [1.52, 10.85, 29.86], [4.58, 1.93, 29.82], [4.42, 7.8, 29.69], [1.59, 4.96, 29.73], [1.15, 1.47, 29.84], [4.83, 10.96, 29.74], [4.76, 5.05, 29.75], [1.28, 7.35, 29.83], [5.7, 8.93, 27.86], [5.72, 3.04, 27.88], [2.94, 3.36, 28.36], [2.96, 9.22, 28.37], [1.56, 7.91, 27.88], [4.48, 4.74, 27.72], [1.6, 2.0, 27.89], [4.46, 10.66, 27.71], [0.38, 5.78, 27.1], [2.97, 0.33, 28.02], [0.32, 11.65, 27.03], [3.03, 6.24, 28.05]], "relaxed_positions_A": [[4.22, 3.88, 7.0], [1.43, 2.68, 6.98], [5.84, 3.44, 7.34], [2.92, 3.0, 8.04], [5.83, 1.24, 9.14], [0.06, 4.54, 9.09], [4.43, 11.72, 9.29], [1.42, 0.06, 9.34], [2.9, 4.62, 9.35], [2.95, 1.31, 9.26], [0.01, 2.87, 10.27], [1.61, 0.03, 11.28], [4.27, 11.76, 11.25], [2.96, 1.48, 11.3], [2.93, 4.42, 11.32], [4.28, 2.95, 11.39], [1.61, 2.94, 11.4], [5.87, 0.0, 12.38], [2.94, 4.28, 13.3], [2.94, 1.61, 13.3], [1.47, 2.94, 13.39], [4.41, 2.94, 13.39], [0.0, 1.61, 13.49], [0.0, 4.28, 13.49], [2.94, 0.0, 14.43], [4.55, 2.94, 15.38], [1.34, 2.94, 15.38], [0.0, 4.41, 15.47], [0.0, 1.47, 15.47], [1.34, 0.0, 15.57], [4.55, 0.0, 15.57], [2.94, 2.94, 16.51], [0.0, 1.34, 17.46], [0.0, 4.55, 17.46], [4.41, 0.0, 17.55], [1.47, 0.0, 17.55], [2.94, 4.55, 17.65], [2.94, 1.34, 17.65], [0.0, 2.94, 18.59], [1.61, 0.0, 19.54], [4.28, 0.0, 19.54], [2.94, 1.47, 19.63], [2.94, 4.41, 19.63], [4.28, 2.94, 19.73], [1.61, 2.94, 19.73], [5.88, 0.02, 20.65], [2.95, 4.28, 21.63], [2.94, 1.6, 21.64], [1.48, 2.96, 21.69], [4.41, 2.92, 21.71], [0.03, 1.61, 21.77], [5.86, 4.28, 21.73], [2.98, 11.76, 22.85], [4.6, 2.94, 23.74], [1.28, 3.0, 23.64], [5.83, 4.49, 23.65], [0.07, 1.44, 23.73], [1.33, 11.69, 24.01], [4.67, 0.06, 23.82], [2.94, 2.98, 24.81], [1.9, 5.77, 26.07], [3.25, 4.55, 25.85], [1.93, 1.74, 25.85], [4.22, 9.76, 7.0], [1.43, 8.56, 6.98], [5.84, 9.32, 7.34], [2.92, 8.88, 8.04], [5.83, 7.12, 9.14], [0.06, 10.43, 9.09], [4.43, 5.83, 9.29], [1.42, 5.94, 9.34], [2.9, 10.5, 9.35], [2.95, 7.19, 9.26], [0.01, 8.76, 10.27], [1.61, 5.91, 11.28], [4.27, 5.87, 11.25], [2.96, 7.37, 11.3], [2.93, 10.3, 11.32], [4.28, 8.83, 11.39], [1.61, 8.82, 11.4], [5.87, 5.89, 12.38], [2.94, 10.16, 13.3], [2.94, 7.49, 13.3], [1.47, 8.83, 13.39], [4.41, 8.83, 13.39], [0.0, 7.49, 13.49], [0.0, 10.16, 13.49], [2.94, 5.88, 14.43], [4.55, 8.83, 15.38], [1.34, 8.83, 15.38], [0.0, 10.3, 15.47], [0.0, 7.36, 15.47], [1.34, 5.88, 15.57], [4.55, 5.88, 15.57], [2.94, 8.83, 16.51], [0.0, 7.22, 17.46], [0.0, 10.43, 17.46], [4.41, 5.88, 17.55], [1.47, 5.88, 17.55], [2.94, 10.43, 17.65], [2.94, 7.22, 17.65], [0.0, 8.83, 18.59], [1.61, 5.88, 19.54], [4.28, 5.88, 19.54], [2.94, 7.36, 19.63], [2.94, 10.3, 19.63], [4.28, 8.83, 19.73], [1.61, 8.83, 19.73], [5.88, 5.9, 20.65], [2.95, 10.17, 21.63], [2.94, 7.48, 21.64], [1.48, 8.85, 21.69], [4.41, 8.8, 21.71], [0.03, 7.5, 21.77], [5.86, 10.16, 21.73], [2.98, 5.88, 22.86], [4.6, 8.82, 23.74], [1.28, 8.88, 23.64], [5.83, 10.37, 23.65], [0.07, 7.32, 23.73], [1.33, 5.81, 24.02], [4.66, 5.95, 23.81], [2.94, 8.86, 24.8], [1.9, 11.65, 26.04], [3.24, 10.42, 25.87], [1.93, 7.63, 25.86], [1.09, 10.44, 50.22], [5.08, 2.01, 50.57], [4.04, 8.07, 50.22], [2.13, 4.73, 50.56], [1.28, 2.68, 50.09], [4.64, 10.25, 50.26], [4.22, 4.05, 50.09], [1.71, 8.25, 50.26], [5.6, 0.75, 48.67], [2.66, 5.99, 48.66], [5.63, 6.5, 48.43], [2.68, 0.23, 48.43], [4.46, 4.81, 48.16], [1.4, 7.68, 48.29], [4.34, 10.83, 48.29], [1.52, 1.92, 48.16], [-0.03, 3.43, 47.64], [0.41, 9.59, 48.16], [3.36, 8.92, 48.16], [2.92, 3.3, 47.65], [1.25, 10.65, 46.16], [4.64, 1.96, 46.16], [4.19, 7.86, 46.16], [1.7, 4.78, 46.16], [1.17, 1.44, 46.15], [4.71, 10.95, 46.23], [4.12, 5.29, 46.15], [1.77, 7.55, 46.23], [0.18, 9.38, 44.38], [5.71, 3.24, 44.38], [2.77, 3.49, 44.38], [3.12, 9.12, 44.38], [1.43, 7.77, 44.12], [4.47, 4.84, 44.12], [1.53, 1.89, 44.12], [4.37, 10.73, 44.12], [0.0, 6.31, 43.94], [2.94, 0.42, 43.94], [-0.0, 0.43, 43.73], [2.95, 6.31, 43.73], [1.19, 10.76, 42.07], [4.7, 1.87, 42.07], [4.13, 7.75, 42.07], [1.76, 4.87, 42.07], [1.32, 2.26, 42.07], [4.57, 10.36, 42.07], [4.27, 4.48, 42.07], [1.63, 8.15, 42.07], [-0.0, 0.43, 40.4], [2.95, 6.31, 40.4], [0.0, 6.31, 40.2], [2.94, 0.42, 40.19], [4.47, 4.84, 40.01], [1.42, 7.77, 40.02], [4.37, 10.73, 40.02], [1.52, 1.89, 40.02], [5.71, 3.23, 39.75], [0.18, 9.38, 39.75], [3.12, 9.12, 39.75], [2.77, 3.5, 39.76], [1.23, 10.67, 37.96], [4.66, 1.95, 37.96], [4.17, 7.84, 37.96], [1.72, 4.78, 37.96], [1.18, 1.55, 37.96], [4.71, 11.07, 37.96], [4.13, 5.18, 37.96], [1.77, 7.43, 37.96], [0.18, 9.38, 36.16], [5.71, 3.24, 36.16], [2.77, 3.49, 36.16], [3.12, 9.12, 36.16], [1.43, 7.77, 35.9], [4.47, 4.84, 35.9], [1.53, 1.89, 35.9], [4.37, 10.73, 35.9], [0.0, 6.31, 35.72], [2.94, 0.42, 35.72], [-0.0, 0.43, 35.52], [2.95, 6.31, 35.52], [1.19, 10.76, 33.85], [4.7, 1.87, 33.85], [4.13, 7.75, 33.85], [1.76, 4.87, 33.85], [1.32, 2.26, 33.85], [4.57, 10.36, 33.85], [4.27, 4.48, 33.85], [1.63, 8.15, 33.85], [-0.0, 0.43, 32.18], [2.95, 6.31, 32.18], [0.02, 6.29, 32.12], [2.9, 0.39, 31.82], [4.48, 4.86, 31.79], [1.43, 7.79, 31.83], [4.4, 10.71, 31.78], [1.51, 1.95, 31.81], [5.71, 3.22, 31.62], [0.08, 9.32, 31.58], [3.05, 9.16, 31.5], [2.81, 3.5, 31.52], [1.47, 10.88, 29.85], [4.52, 1.93, 29.82], [4.47, 7.86, 29.77], [1.58, 4.96, 29.7], [1.09, 1.48, 29.79], [4.75, 11.06, 29.69], [4.58, 5.14, 29.69], [1.26, 7.35, 29.79], [5.66, 8.95, 27.88], [5.6, 3.02, 27.85], [2.84, 3.37, 28.3], [2.95, 9.24, 28.35], [1.55, 7.97, 27.86], [4.43, 4.74, 27.66], [1.51, 2.03, 27.85], [4.43, 10.67, 27.67], [0.24, 5.68, 26.95], [2.84, 0.31, 27.89], [0.24, 11.59, 26.92], [2.83, 6.19, 27.87]], "largest_force_eV_per_A": 0.051}, "notes_on_the_results": {"warnings": ["ZnGa₂O₄'s bare levels, and so the dipole, are those of its partly filled plane, and may be far from a real surface's. So may the line-up, where the crystals hardly bond.", "The crystals have begun to react or mix, and the values include that. These atoms have lost at least half of their shortest bonds to their own crystal, and are bonded to the other: 1 O of PbZrO₃ (from Zr to Ga).", "Alone, the slab of ZnGa₂O₄ has rearranged, moving an atom of Ga by 1.9 Å. Its bare levels are that slab's, and the work is measured against it."]}, "run_times": ["structure search with the learned potential PET-MAD and D3 (246 atoms): 877 s on 16 vCPUs (AMD EPYC).", "r²SCAN+rVV10 potentials and edges of a bulk crystal in our DFT code, 2 runs (14 to 40 atoms): 4 to 16 s each on 16 vCPUs (AMD EPYC, Intel Xeon).", "HSE06 band edges of a bulk crystal in our DFT code (14 atoms): 18 s on 16 vCPUs (Intel Xeon).", "HSE06 band edges of a bulk crystal in our DFT code (40 atoms): 50 s on 60 vCPUs (AMD EPYC).", "r²SCAN+rVV10 relaxation of a slab in our DFT code, 7 runs (120 to 246 atoms): 161 to 3,290 s each on 16 vCPUs (Intel Xeon).", "r²SCAN+rVV10 single point of a slab in our DFT code, 7 runs (120 to 246 atoms): 72 to 522 s each on 16 vCPUs (Intel Xeon)."]}